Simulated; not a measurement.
{"film": "amorphous InGaZnO₄ of low density (4.75 g/cm³)", "defect": "one F in place of an O", "series": "F atoms in place of O in amorphous InGaZnO₄ of low density (4.75 g/cm³), from site to site", "method": "Plane-wave PAW DFT in our DFT code, at the one k-point (¼, ¼, ¼) and at the film's own fixed lattice. r²SCAN found the structures, with the middle of a smooth cutoff at 330 eV in the searches and then at 540 eV. HSE06, DD-PBE0 and HISS are single points at those structures, at 510 eV. DD-PBE0 has 1/ε∞ = 0.337 of exact exchange, by the film's calculated ε∞, and HISS is a double range-separated hybrid. An even number of electrons was relaxed without spin, and then tested for a lower magnetic state in r²SCAN, but not in the hybrids. \"HSE06, relaxed\" is no single point, but has each structure converged again in HSE06. At each charge DFT relaxed starting structures about the site. Where a first round of those gave a form of the wanted sort, with an even number of electrons, a learned potential proposed more. The lowest form of that sort was taken, which needn't be the lowest in the cell. Where hops were searched, it then settled, step by step, into any lower minimum that it reaches with its charge kept, either over less than 0.2 eV or, if that minimum is no hop away, by a way no higher than its lowest hop. The film wasn't annealed about it. At +1 it's the ion F⁻ at the chosen O's site, or within 2.5 Å of it. At −1, r²SCAN searched for a form that traps two further electrons on metals, of which one lies within 4.2 Å of that site or of the ion. Where there is none, or the level (+1/−1) lies over the conduction edge, it's a shallow donor as far as this search shows, and any such trap is at most metastable. Its starts had the ion at or beside its site, so that form and level are for an ion that has had no time to diffuse away. Parting into a neutral vacancy and a distant ion is often lower, and is estimated apart, where both were calculated. That adds the vacancy's formation energy to that of the added ion that is its cell's lowest in r²SCAN, with no interaction or barrier. Charge 0 wasn't searched, since all three traps of one electron that we tested gave it to the band in a larger cell. A hop moves the defect by over 1.5 Å, or changes which anions are bonded to each other. It keeps its charge all the way, and in r²SCAN has a barrier back of at least 0.15 eV. Ways on which the charge leaves for a band weren't aimed at, and don't count. A move of under 2.5 Å counts only if the ion both loses a metal and gains one. Changing places with an O was hardly searched. A hop may only cross the void that it's in, and leaving that can take several times as much, so the lowest doesn't show how mobile it is. Its hops were aimed at places between the film's atoms. Most leave its own site vacant, though an O may move in. Those by way of a second vacancy, which may be far lower, weren't searched. A hop's barrier is r²SCAN's highest saddle over the start, with no zero-point energy or correction for images. Where it has several, those within 0.1 eV of that one were tested too, and some lower ones, as where its prefactor is large. Its rate adds the waiting time over any of them that lengthens the wait by a quarter or more in some method. An untested one may still be the slowest. A rate is along that one way, and counts no time in any minimum but the start. A hop's end may fall further. A single hop may be undone, so these aren't the activation energies of diffusion. Climbing-image nudged elastic bands (NEBs) ran towards the likeliest neighbouring minima. A saddle was sought at each hump, and any that converged was relaxed down both sides, until saddles, or NEBs with no hump, joined the two ends, or a few rounds had run. The lowest hops found are given, with each sort of end in turn. Rates are from harmonic transition-state theory with quantum modes and no thermal expansion, times Skodje and Truhlar's tunnelling factor for a parabolic barrier. A prefactor is one saddle's rate divided by exp(−barrier/kT), so it includes the zero-point energy, which the barrier leaves out. Every method's rate has r²SCAN's prefactor, in which any other mode within 15 cm⁻¹ of zero counts as 15. The modes are the whole cell's, at the lower cutoff. Structures and charges are r²SCAN's. A way that was still unjoined after a few rounds of NEBs was dropped, unless those put it under every joined hop, in which case more were run. In, Ga and Zn count as bonded to O, F or N within 2.65, 2.35 and 2.5 Å, and to Cl within 0.35 more. Two anions are bonded within 2.1 Å, or 2.3 with Cl. A metal's count of O leaves out an added O₂. Its bond to O is broken or made if it passes that length by 0.15 Å on both sides.", "film's_making": "The film is modelled by 8 cubic, periodic and stoichiometric cells of 168 atoms, with no surface and no hydrogen of their own. A learned potential cooled each from a melt, at 10 K/ps from 1,900 to 700 K, in a swollen box that it then released, which left it less dense, with wider voids. r²SCAN relaxed the cells to zero pressure, though a cube keeps a shear stress of about 1 GPa, and aged them: it put a vacancy (neutral, and +2) or a proton at each O, or a hydride beside each metal atom, relaxed, undid that and relaxed again, and kept any form that was over 0.04 eV lower with no O–O or metal–metal bond. A wider search can still find lower ones. A sputtered or ALD film isn't made so, and its structure may differ.", "known_errors": "At 14 sites of seven such defects in two compositions, r²SCAN's search was repeated with about twice the starts and paths. Two, of F and Cl in an O's place, found lower starts and hadn't ended. Of the others' 14 lowest barriers, eight stayed within 0.05 eV, and six fell, by 3 to 23%, so a lower hop is often missed. Converged again in cells four times as large, in r²SCAN at the lower cutoff, 13 barriers moved by 0.06 eV (root mean square; 4% of their mean), and one of them by about 20%. Another, which moves 26 atoms, didn't converge there. At the same structures, 94 r²SCAN barriers, none of them O₂'s, differed in VASP by 0.05 eV (root mean square; 4% of their mean), and the oxide ion's by 9%. Against the RPA at the same structures, 131 barriers of F, Cl, N₂ and the oxide ion differed by 8% in r²SCAN, 4% in HSE06, 5% in DD-PBE0 and 14% in HISS (root mean squares, over their mean of 1.3 eV). These defects' prefactors weren't tested, and nor was the harmonic approximation.", "lab_check": "We know of no measured barrier or rate that is surely this defect's, so these values are unchecked.", "cell": {"atoms": "In24 Ga24 Zn24 O96", "side_Å": 13.74, "film's_density_g/cm³": 4.75}, "site": "cell 7, site 148 (InGaZn), an O that was chosen at random, apart from its cell's others", "charges": [{"charge": "+1", "start": {"it_is": "a fluoride ion", "its_anions": [{"atom": "F", "its_metals_(and_how_many_O_each_has)": "Ga at 1.91 Å (3 O), In at 2.21 Å (4 O)", "Bader_charge_e": -0.78}]}, "search": "18 relaxations at neighbouring places, 8 NEBs and 12 saddles, some of which may be the same", "hops": [{"hop": "F moves to another place", "its_move_Å": 2.16, "its_metals": {"kept": "Ga", "lost": "In", "gained": "Zn"}, "from_its_site_at_the_start_and_the_end_Å": [0.2, 2.2], "an_O_ends_within_1_Å_of_where_it_was": true, "saddles_on_the_way": 3, "film's_change": {"furthest_move": "O by 2.53 Å", "move_over_0.5_Å": "4 O, 1 F, 2 Zn and 1 Ga", "bonds_broken": "1 In–O and 2 Zn–O", "bonds_made": "1 In–O, 1 Ga–O and 1 Zn–O"}, "saddle": {"its_unstable_mode_moves_most": "F", "its_anions": [{"atom": "F", "its_metals_(and_how_many_O_each_has)": "Ga at 1.84 Å (4 O)", "Bader_charge_e": -0.78}], "atoms_within_3.5_Å_of_the_moving_F_xyz": "F 0.00 0.00 0.00; Ga -0.65 -1.02 -1.39; O 1.32 -1.36 -1.67; Zn -0.39 -2.07 1.51; O 0.13 -0.59 2.56; O -2.42 -0.64 -0.89; Zn 2.70 -0.58 -0.43; O -0.54 -2.84 -0.65; O 2.82 0.40 1.15; Ga 1.86 -0.01 2.64; Ga -1.19 0.62 2.95", "imaginary_wavenumber_cm⁻¹": 93}, "end": {"it_is": "a fluoride ion", "its_anions": [{"atom": "F", "its_metals_(and_how_many_O_each_has)": "Ga at 1.93 Å (4 O), Zn at 2.01 Å (3 O)", "Bader_charge_e": -0.79}]}, "end_over_the_start_eV": {"r²SCAN": 1.12, "HSE06": 1.03, "DD-PBE0": 1.08, "HISS": 1.14, "HSE06, relaxed": 1.03}, "barrier_eV": {"r²SCAN": 1.32, "HSE06": 1.25, "DD-PBE0": 1.34, "HISS": 1.43, "HSE06, relaxed": 1.24}, "barrier's_range_across_methods": {"eV": 0.19, "percent_of_their_mean": 14}, "zero-point_change_eV": -0.04, "rates": {"100 °C": {"prefactor_THz": 29.0, "log10_of_the_rate_per_second": {"r²SCAN": -4.4, "HSE06": -3.4, "DD-PBE0": -4.6, "HISS": -5.8, "HSE06, relaxed": -3.3}, "range_in_decades": 2.6}, "250 °C": {"prefactor_THz": 26.0, "log10_of_the_rate_per_second": {"r²SCAN": 0.6, "HSE06": 1.3, "DD-PBE0": 0.5, "HISS": -0.3, "HSE06, relaxed": 1.5}, "range_in_decades": 1.8}, "400 °C": {"prefactor_THz": 24.0, "log10_of_the_rate_per_second": {"r²SCAN": 3.5, "HSE06": 4.0, "DD-PBE0": 3.4, "HISS": 2.7, "HSE06, relaxed": 4.1}, "range_in_decades": 1.4}}}], "barriers_of_the_other_hops_that_were_found,_in_r²SCAN_at_the_lower_cutoff_eV": [1.32, 2.28], "notes": ["r²SCAN's search also met a minimum 0.42 eV under the start, with the defect 2.9 Å away and 4 of the atoms moved by over 0.5 Å."]}], "note_on_the_runs": "A run of rough relaxations has up to four, with the time of all and the steps of the longest.", "run_times": ["rough r²SCAN relaxations of a search, in our DFT code, 5 runs (168 atoms): 603 to 3,265 s each on 4 vCPUs (AMD EPYC, Intel Xeon).", "rough r²SCAN bands, with their saddles and descents, in our DFT code, 8 runs (168 atoms): 1,679 to 5,964 s each on 4 vCPUs (AMD EPYC, Intel Xeon).", "r²SCAN saddle search and single point, in our DFT code (168 atoms): 407 s on 8 vCPUs (AMD EPYC 9755).", "single points in HSE06, DD-PBE0, HISS, with the search for lower states, in our DFT code, 2 runs (168 atoms): 41 to 47 s each on one H100.", "HSE06 saddle search and single point, in our DFT code (168 atoms): 68 s on one H100.", "r²SCAN relaxation and single point, in our DFT code (168 atoms): 235 s on 8 vCPUs (AMD EPYC).", "HSE06 relaxation and single point, in our DFT code (168 atoms): 27 s on one H100.", "the whole cell's rough r²SCAN force constants, by finite differences, in our DFT code, 2 runs (168 atoms): 240 to 252 s each on one H100."]}